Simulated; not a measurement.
{"formula": "AgAlP2S6", "space_group": "Fdd2", "property": "Bader charges", "method": {"name": "r²SCAN, with Bader's analysis of the density", "program": "our DFT code", "known_error": "In our tests on over 100 crystals, our DFT code's and VASP's mean charges of an element differed by 0.01 e in the median, and by about 0.3 e at most, in perchlorates, where our DFT code's match a calculation with all the electrons."}, "notes": ["A Bader charge is not an oxidation state: in a salt it's usually smaller, and in an alloy it also counts how the atoms share the space.", "Our own script averages the atoms' charges, and gives any maximum of the density on a bond between two like atoms of a non-metal or metalloid to those atoms.", "The remaining notes are on the crystal's structure and ground state.", "r²SCAN puts Cu's and Ag's filled d levels too high, so such a compound's gap is typically 0.6 to 1.1 eV too narrow, and can close."], "values": {"mean_charges_e": {"Ag": 0.53, "Al": 2.35, "P": 1.3, "S": -0.91}, "mean_basin_volumes_Å3": {"Ag": 20.4, "Al": 4.8, "P": 10.7, "S": 29.2}}, "structure": {"cell": {"a": 7.941, "b": 10.835, "c": 20.786}, "sites": [["Ag", "8a", 0, 0, 0], ["Al", "8a", 0, 0, 0.3304], ["P", "16b", 0.1132, 0.4408, 0.671], ["S", "16b", 0.0054, 0.2762, 0.8421], ["S", "16b", 0.0205, 0.2442, 0.5043], ["S", "16b", 0.0297, 0.265, 0.6643]], "relaxed_in": "r²SCAN", "starting_structure": "a guess, made by putting other elements into another crystal's structure, and relaxing or resizing it with learned potentials"}, "ground_state": {"method": "r²SCAN", "program": "our DFT code", "energy_above_hull_meV_per_atom": 0, "magnetic_order": "none"}, "run_times": {"this_property": ["Our DFT code, r²SCAN single point with Bader charges (20 atoms, 96 k-points): 57 s on 4 vCPUs (AMD EPYC)."]}}